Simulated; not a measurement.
{"reaction": "AlH(CH3)2 + (CH3)2NNH2 → AlH(CH3N(CH3)NH)(CH3) + CH4", "what": "Protolysis in the gas: the CH3N(CH3)NH of (CH3)2NNH2 takes the place of CH3 on Al, and that leaves with its H.", "about": "One reaction of two uncharged molecules in the gas. The first is a precursor for atomic layer or chemical vapour deposition, a fragment of one or the product of its earlier exchanges, and the other a co-reactant, etchant, by-product or radical that it may meet. Such reactions run where doses overlap, and are only analogues of those on a surface. The reaction was listed by rule, so the same pair may react faster in another way, and its molecules may never have been made. Each is taken as a monomer, though some, such as BH3 and many of Al's, dimerise. Formulas show which atoms are joined, and no multiple bonds.", "method": {"program": "PySCF 2.15.1, in Gaussian basis sets with density fitting. Elements beyond Kr have scalar-relativistic core potentials, and lighter ones no relativity.", "search": "The learned potential OrbMol-v2 searched each molecule's shapes, conformers and spins. It sought the path from random guesses with the bonds half made, and by drawing the free molecules together, and followed each saddle down on both sides. Isomers of one complex are taken to interconvert freely.", "structures": "The lowest few forms of each molecule and the lowest path's saddles were relaxed in ωB97X-D3(BJ), in def2-TZVP with def2-SVP on C and H. So were that path's intermediates, and the reactants' complex and the deepest one where the potential binds them by over 34 kJ/mol, in one whole spin. That functional also gave the harmonic vibrations (by finite differences), the dipoles, the Mayer bond orders and the Hirshfeld charges, whose free atoms are spherical, spin-restricted Hartree–Fock ones.", "energies": "Single points on those structures in def2-TZVPD, with no counterpoise correction. ωB97M-V is the main method, and each molecule has the spin that is lowest in it. Open shells are unrestricted, and so is a singlet saddle, pair's complex or molecule with a partly filled d shell, where ωB97X-D3(BJ) finds that lower. Those states were tested for stability only in that functional, from which the others start. The d⁰ molecules of Cr, Ru and Os were tested too, unless a doubt says otherwise, but are taken as open shells only where all four functionals prefer that by 8 kJ/mol or more, since exact exchange favours it. Other singlet molecules are restricted and untested. r²SCAN has no exact exchange, and usually puts barriers too low. Spin–orbit coupling is left out, but for the levels of free O, OH and halogen atoms, which are from separate first-order PBE0 runs in our DFT code.", "CCSD(T)": "On restricted Hartree–Fock orbitals with a frozen core, in def2-TZVPP, plus MP2's change on going to def2-QZVPP. It isn't extrapolated to a complete basis. Transition metals' outer s and p shells, and the d shells of Ga to Br and In to I, are correlated in these valence bases with no counterpoise correction, which overbinds their saddles and complexes (by up to 26 kJ/mol, or 39%, in a few tests in MP2).", "thermal_terms": "Ideal gases at 1 bar, of rigid rotors with unscaled harmonic vibrations, each in one conformer. The entropy of modes under about 100 cm⁻¹ is damped by Grimme's formula. All the methods share these terms.", "rates": "Transition-state theory from the free reactants over each saddle, with Eckart's tunnelling. That is in series with their meeting, as hard spheres 5 Å across, and with the products' parting, by detailed balance with such a meeting (or for a single product, with its falling apart at kT/h). They're forward rates, in the limit of high pressure, with any complex in a steady state. An error of 10 kJ/mol changes one eightfold at 300 °C. The shared entropies' error can be tenfold too, and isn't in the spread."}, "known_errors": ["Against measurements on small molecules, ωB97M-V missed three of our five marks. Its reaction enthalpies are off by 7 kJ/mol on average (8%) in 27 cases with no transition metal, which passed, and by 20 (24%) in 14 with one, which missed. Its 16 rates of abstraction are off threefold on average, which passed. Its 12 other rates are off twentyfold, and their changes between like cases by 106%, which missed. The worst are its only two of transition metals: Ti(NMe2)4 with NH3 is ten million times too slow, for no known reason, and Fe(CO)4 with H2, which changes spin, 20,000 times too fast. Its 20 activation energies are off by 7 kJ/mol (42%), which missed. In that order CCSD(T), which lacks that Ti case, is off by 6%, 16%, elevenfold, eightfold and 21%. Four more cases have no calculated rate. Nearly all the rates are of silanes and germanes, and none is of Mo, W, Ru, Rh or Ir, nor of an exchange between centres, a silylation, an addition to an oxo or a transfer of O.", "In 47 random cases with a rate, most of them small, a separate search from other random starts gave one over ten times higher in 1 (2%), by 300,000 times, and over ten times lower in 2.", "DFT refines only the potential's lowest saddle for a stage, unless that fails. "], "molecules": {"AlH(CH3)2": {"spin": "singlet", "reacting_bonds": ["Al–C 1.95 Å, order 1.06"], "charges_e": ["Al +0.55"], "dipole_D": 0.75, "symmetry_number": 2}, "(CH3)2NNH2": {"spin": "singlet", "reacting_bonds": ["H–N 1.01 Å, order 0.99"], "dipole_D": 1.7, "symmetry_number": 1}, "AlH(CH3N(CH3)NH)(CH3)": {"spin": "singlet", "reacting_bonds": ["Al–N 1.84 Å, order 0.86; summed over that group's 2 donor atoms, 1.37"], "charges_e": ["Al +0.45"], "dipole_D": 2.94, "symmetry_number": 1}, "CH4": {"spin": "singlet", "reacting_bonds": ["H–C 1.10 Å, order 1.00"], "dipole_D": 0.0, "symmetry_number": 12}}, "reaction_enthalpy_at_298_K_kJ_mol": {"ωB97M-V": -111.3, "PW6B95-D3(BJ)": -115.2, "PBE0-D3(BJ)": -107.4, "r²SCAN-D4": -117.4, "CCSD(T)": -117.7, "range": "10.3 kJ/mol, 9% of their mean size", "signs": "agree"}, "of_which_zero_point_kJ_mol": 0.0, "reaction_entropy_at_298_K_J_mol_K": -47.9, "ωB97M-V_reaction_free_energy_at_1_bar_kJ_mol": {"100 °C": -93.7, "200 °C": -89.3, "300 °C": -84.9, "400 °C": -80.6}, "paths": [{"whole_spin": "singlet", "tries": 128, "path": "The lowest found. A lower one may exist.", "stages": [{"saddle_between": "the reactants' complex and the products' complex, by descents on the potential, whose saddle is like this one", "imaginary_mode_cm-1": "1498i", "enthalpy_over_the_free_reactants_at_298_K_kJ_mol": {"ωB97M-V": 11.2, "PW6B95-D3(BJ)": 10.1, "PBE0-D3(BJ)": -2.0, "r²SCAN-D4": -10.5, "CCSD(T)": 11.9, "range": "22.4 kJ/mol, 245% of their mean size", "signs": "differ"}, "of_which_zero_point_kJ_mol": -3.2, "entropy_at_298_K_J_mol_K": -187.0, "parting": ["Al–C 2.16 Å, order 0.59", "H–N 1.34 Å, order 0.37"], "forming": ["Al–N 1.93 Å, order 0.63; summed over that group's 2 donor atoms, 0.67", "H–C 1.42 Å, order 0.45"], "other_bonds_between_the_two": ["Al–H 1.79 Å, order 0.18"], "charge_on_the_first_reactants_atoms_e": -0.04, "structure_Å": "Al 0.00 0.00 0.00; C -1.89 -0.93 0.51; H -2.81 -0.60 0.00; H -2.03 -1.94 0.92; H -1.78 -0.27 1.40; C -0.26 1.91 -0.32; H -1.03 2.08 -1.09; H 0.67 2.40 -0.66; H -0.58 2.43 0.60; H 1.08 -0.58 1.02; C 0.23 0.07 -3.50; H -0.28 0.52 -4.37; H 1.03 -0.60 -3.88; H 0.69 0.87 -2.91; N -0.74 -0.64 -2.68; C -1.43 -1.68 -3.42; H -0.73 -2.47 -3.78; H -1.93 -1.24 -4.29; H -2.18 -2.15 -2.78; N -0.12 -1.17 -1.52; H 0.54 -1.92 -1.74; H -1.07 -1.31 -0.59"}], "lowest_complexes_found": [{"what": "the reactants' complex", "enthalpy_over_the_free_reactants_at_298_K_kJ_mol": {"ωB97M-V": -120.0, "PW6B95-D3(BJ)": -115.8, "PBE0-D3(BJ)": -117.6, "r²SCAN-D4": -122.2, "range": "6.4 kJ/mol, 5% of their mean size", "signs": "agree"}, "entropy_at_298_K_J_mol_K": -183.9, "parting": ["Al–C 1.98 Å, order 1.03", "H–N 1.02 Å, order 0.97"], "forming": ["Al–N 2.05 Å, order 0.48; summed over that group's 2 donor atoms, 0.52", "H–C 2.90 Å, order 0.00"], "charge_on_the_first_reactants_atoms_e": -0.33}]}], "rates": {"°C": [100, 200, 300, 400], "log10_rate_constant_cm3_per_molecule_and_s": {"ωB97M-V": [-17.3, -16.9, -16.7, -16.4], "PW6B95-D3(BJ)": [-17.1, -16.8, -16.6, -16.3], "PBE0-D3(BJ)": [-16.0, -15.9, -15.7, -15.6], "r²SCAN-D4": [-14.7, -14.9, -14.9, -14.9], "CCSD(T)": [-17.4, -17.0, -16.7, -16.5], "range": [2.7, 2.1, 1.8, 1.6]}, "ωB97M-V_log10_chance_per_collision": [-7.9, -7.6, -7.4, -7.2], "ωB97M-V_limited_at_300_°C_by": "a saddle", "ωB97M-V_tunnelling_factor_at_the_highest_saddle": [3.1, 2.1, 1.7, 1.5]}, "run_times": ["search over shapes, conformers and spins, with the learned potential OrbMol-v2, 4 runs (5 to 17 atoms): 9 to 64 s each on 4 vCPUs (AMD EPYC, Intel Xeon).", "ωB97X-D3(BJ) relaxations and vibrations, and single points in four functionals, in PySCF, 3 runs (5 to 12 atoms): 15 to 291 s each on 4 vCPUs (AMD EPYC).", "ωB97X-D3(BJ) relaxations and vibrations, and single points in four functionals, in PySCF (17 atoms): 602 s on 8 vCPUs (Intel Xeon).", "search for a reaction's path, with the learned potential OrbMol-v2, 2 runs (22 atoms): 712 to 718 s each on 16 vCPUs (AMD EPYC).", "ωB97X-D3(BJ) saddle search and vibrations, and single points in four functionals, in PySCF (22 atoms): 1,007 s on 8 vCPUs (AMD EPYC).", "ωB97X-D3(BJ) relaxation of a complex, its vibrations, and single points in four functionals, in PySCF (22 atoms): 1,306 s on 8 vCPUs (AMD EPYC).", "CCSD(T) in a triple-zeta basis, and MP2 in that and a quadruple-zeta one, in PySCF (22 atoms): 2,100 s on 32 vCPUs (AMD EPYC).", "CCSD(T) in a triple-zeta basis, and MP2 in that and a quadruple-zeta one, in PySCF, 2 runs (5 to 10 atoms): 7 to 158 s each on 4 vCPUs (AMD EPYC).", "CCSD(T) in a triple-zeta basis, and MP2 in that and a quadruple-zeta one, in PySCF (12 atoms): 357 s on 8 vCPUs (AMD EPYC).", "CCSD(T) in a triple-zeta basis, and MP2 in that and a quadruple-zeta one, in PySCF (17 atoms): 1,396 s on 16 vCPUs (Intel Xeon)."]}